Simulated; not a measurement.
{"material": "Fm-3m Co₂FeAl(100) on Pnnm OsP₂(101)", "family": "metals on semiconductors and insulators", "design": {"substrate": "OsP2", "film": "Co2FeAl", "fit": 1}, "method": "One abrupt interface between two stoichiometric slabs in vacuum, at 0 K, with the film strained to the substrate. Indices are on the axes of each space group's standard setting. Each crystal was relaxed beforehand in r²SCAN+rVV10 in VASP. The learned potential PET-MAD ranked its faces and endings, and with D3 chose the arrangement, and but for magnetic metals and some other magnets set the film's thinning and inner displacements and each slab's far face, which DFT holds as they are. r²SCAN+rVV10 in our DFT code (PAW, 480 eV, dipole correction) relaxed up to 6 Å on each side of the interface, and the same atoms of each slab alone, for up to three pairs of endings. The values are those of the pair with the highest work of separation less the cost of its two cuts, which is the potential's less what the bare slabs gain in DFT. Band edges are those of the unstrained bulk crystals in HSE06, plus any spin–orbit shift from r²SCAN in VASP, lined up by the atoms' potentials in each slab's middle, and followed to the interface along any field there.", "check_against_measurements": {"summary": "The barriers were compared with published measurements on 249 pairs, whatever face was measured and with a pair's two barriers related by its measured gap, and were 0.45 eV off for electrons and 0.53 for holes (root mean square), with the largest misses on wide gaps. Their differences between two substrates under one metal beat predicting none, though for electrons only narrowly without the gaps of over 5 eV, but those between two metals on one substrate didn't: they were 0.44 eV off against 0.38, though 70% of those measured at 0.2 eV or more had the right sign. The works were compared with those of 62 pairs, mostly from liquid drops on ceramics or glass and then raised by 28% (the median by which the solid metals' calculated surface energies exceed their liquids' measured surface tensions), and were 0.76 J/m² too high on average, most of all on nitrides, SiC and diamond, and their differences were worse than predicting none (1.04 against 0.54 J/m²). The dipole is unchecked. Where two metals' barriers were calculated to differ by 0.65 eV or more, the measured difference was typically a third of that, so a ranking of metals is the calculation's, and may not hold in real contacts. The 25 electron barriers that were calculated at 0.6 eV or less, with 1.5 eV or more for holes, were 0.5 eV too low on average. About a fifth of the library was added after this comparison: most of its magnets, ordered alloys and semimetals, every crystal of over 24 atoms, and those with Pr, Nd or a noble gas. Eleven electron barriers with those metals, seven of them Cr's, were then 0.77 eV off, or 0.43 without Cr on BN, which was 2.2 eV too low. Three more were stopped unfinished.", "properties": {"electron barrier": {"bar": "missed, with an error in a change of substrate of 0.63 eV, against a bar of 0.40 and 1.31 for predicting no change", "least_change_taken_as_resolved": "0.65 eV"}, "hole barrier": {"bar": "missed, with an error in a change of substrate of 0.80 eV, against a bar of 0.40 and 1.71 for predicting no change", "least_change_taken_as_resolved": "0.8 eV"}}, "failed": {"a barrier's change between two metals on one substrate": "an error of 0.44 eV, against a bar of 0.40 and 0.38 for predicting no change", "work of separation": "an error in a change of 1.04 J/m², against a bar of 0.45 and 0.54 for predicting no change"}}, "known_limit": "Against measurements of liquid metals on crystals with a gap, this method's works of separation did worse than predicting no change. They are those of ideal, clean faces, and can be many times the measured ones, above all on diamond, SiC and nitrides.", "warnings": ["Nothing tests how far the two crystals would react in time, or whether this interface could be grown. Other faces, endings or oxygen contents can give very different values."], "caution": "Some of these results are doubtful; see the notes after them.", "substrate": {"formula": "OsP2", "space_group": "Pnnm", "lattice_lengths_A": [5.088, 5.895, 2.931], "face": "(101)", "cells_in_the_ending": 1, "outer_planes_before_relaxing": "P₂, Os₂ at 0.4 Å, P₂ at 0.8 Å, P₂ at 2.5 Å", "on_the_relaxed_bare_face": "each element's outermost atom lies at a depth of 0.0 Å for P and 0.4 Å for Os", "hse06_gap_eV": 1.38, "r2scan_rvv10_gap_without_spin_orbit_coupling_eV": 0.92, "spin_orbit_coupling_included": true, "bare_ionisation_energy_eV": 5.61, "bare_electron_affinity_eV": 4.24}, "film": {"formula": "Co2FeAl", "space_group": "Fm-3m", "lattice_lengths_A": [5.644, 5.644, 5.644], "face": "(100)", "cells_in_the_ending": 1, "outer_planes_before_relaxing": "Co₂, FeAl at 1.4 Å, Co₂ at 2.8 Å", "on_the_relaxed_bare_face": "each element's outermost atom lies at a depth of 0.0 Å for Co, 1.4 Å for Al and 1.5 Å for Fe", "note": "The lattice lengths are the unstrained crystal's, and the bare levels the strained film's.", "bare_work_function_eV": 4.26}, "fit": "2 cells of Co₂FeAl(100) on 1 of OsP₂(101), with [010] along [10-1], in 34.6 Å² and 94 atoms; the film is strained by +4.5% and +4.0% in the plane and −4.7% along its normal", "values": {"electron_barrier_eV": 0.6, "hole_barrier_eV": 0.78, "work_of_separation_J_per_m2": 4.53, "shortest_distance_across_A": 2.13, "interface_dipole_eV": -0.57}, "standard_errors": {"work_of_separation_J_per_m2": 0.63, "electron_barrier_eV": 0.11, "hole_barrier_eV": 0.11, "interface_dipole_eV": 0.1, "shortest_distance_across_A": 0.1}, "definitions": {"electron_barrier_eV": "The substrate's conduction edge less the Fermi level.", "hole_barrier_eV": "The Fermi level less the substrate's valence edge.", "work_of_separation_J_per_m2": "The energy to part the interface into two relaxed slabs, with the film still strained.", "shortest_distance_across_A": "The shortest distance between an atom of the substrate and one of the film.", "interface_dipole_eV": "How far joining raises the film's levels against the substrate's, from where a common vacuum level puts them.", "standard_errors": "Rough allowances for tied endings, a field in a slab, charge in r²SCAN's bands or a semimetal's gap on the k-mesh. They aren't statistical, and leave out the method's own error."}, "search": ["the learned potential PET-MAD, with D3's dispersion, relaxed 32 placings of 2 pairs of endings, and has a work of separation of 4.05 J/m² for this one", "OsP₂ ends, before relaxing and in one cell of its face, in P₂, Os₂ at 0.4 Å, P₂ at 0.8 Å, P₂ at 2.5 Å", "Co₂FeAl ends, before relaxing and in one cell of its face, in Co₂, FeAl at 1.4 Å, Co₂ at 2.8 Å", "the potential has no spin, and was given Ni in place of Co and Cr in place of Fe", "in the search, ferromagnetic Co₂FeAl kept its bulk's structure throughout"], "other_endings": ["in the same DFT with Co₂FeAl ending in FeAl, Co₂ at 1.4 Å, FeAl at 2.8 Å, which ranks 1.19 J/m² behind: electron barrier 0.38 eV, hole barrier 1.00 eV, dipole −0.78 eV and work of separation 3.27 J/m², with a bare work function of 3.84 eV for Co₂FeAl and Fe–P nearest across (its joined cell's furthest atom, of Co, moved 0.24 Å; less sure, for a field in a slab and states deep in a bare slab's gap)", "another pair of endings ties with the first, in this ranking or in the potential's alone, so its values could have come first"], "bonding": "shortest distance across 2.13 Å (Co–P, the film's atom first); contacts within 1.17 times their covalent radii and 0.7 Å of both atoms' shortest: Co–P 17.3 per nm² at 2.13–2.46 Å, Co–Os 17.3 per nm² at 2.64–2.89 Å, Fe–Os 5.8 per nm² at 3.19 Å", "structure": {"cell_A": [[5.872, 0.0, 0.0], [0.0, 5.895, 0.0], [0.0, 0.0, 48.0]], "symbols": "P P Os Os P P P P Os Os P P P P Os Os P P P P Os Os P P P P Os Os P P P P Os Os P P P P Os Os P P P P Os Os P P P P Os Os P P Fe Al Co Co Fe Al Co Co Fe Al Co Co Fe Al Co Co Fe Al Co Co Fe Al Co Co Fe Al Co Co Fe Al Co Co Fe Al Co Co Fe Al Co Co", "substrate_atoms": 54, "positions_from_the_learned_potential_A": [[5.15, 3.72, 6.74], [2.21, 5.13, 6.73], [0.06, 5.83, 7.15], [2.99, 3.02, 7.14], [0.79, 2.2, 7.25], [3.72, 0.76, 7.25], [3.65, 3.69, 9.17], [0.72, 5.15, 9.17], [4.37, 0.01, 9.59], [1.43, 2.94, 9.59], [5.1, 2.2, 9.98], [2.17, 0.75, 9.98], [2.19, 3.7, 11.68], [5.13, 5.15, 11.68], [2.91, 0.0, 12.09], [5.84, 2.95, 12.09], [3.62, 2.2, 12.51], [0.69, 0.75, 12.51], [0.73, 3.7, 14.22], [3.66, 5.15, 14.22], [1.44, 0.0, 14.63], [4.38, 2.95, 14.63], [2.16, 2.2, 15.05], [5.1, 0.75, 15.05], [5.14, 3.7, 16.76], [2.2, 5.15, 16.76], [5.85, 0.0, 17.17], [2.92, 2.95, 17.17], [0.7, 2.2, 17.59], [3.63, 0.75, 17.59], [3.67, 3.7, 19.3], [0.74, 5.15, 19.3], [4.39, 0.0, 19.71], [1.45, 2.95, 19.71], [5.11, 2.2, 20.13], [2.17, 0.75, 20.13], [2.21, 3.7, 21.84], [5.15, 5.15, 21.84], [2.93, 0.0, 22.25], [5.86, 2.95, 22.25], [3.64, 2.2, 22.67], [0.71, 0.75, 22.67], [0.73, 3.7, 24.36], [3.67, 5.14, 24.36], [1.46, 5.88, 24.77], [4.4, 2.95, 24.77], [2.19, 2.21, 25.17], [5.12, 0.73, 25.17], [5.1, 3.75, 26.97], [2.16, 5.09, 26.97], [5.87, 0.04, 27.31], [2.93, 2.9, 27.31], [0.7, 2.24, 27.47], [3.63, 0.7, 27.46], [3.12, 2.94, 41.27], [3.12, 5.89, 41.27], [4.58, 4.41, 39.92], [1.65, 4.41, 39.92], [3.12, 5.89, 38.58], [3.12, 2.94, 38.58], [1.65, 4.41, 37.23], [4.58, 4.41, 37.23], [3.12, 2.94, 35.88], [3.12, 5.89, 35.88], [4.58, 4.41, 34.54], [1.65, 4.41, 34.54], [3.12, 5.89, 33.19], [3.12, 2.94, 33.19], [1.65, 4.41, 31.85], [4.58, 4.41, 31.85], [3.12, 2.94, 30.5], [3.12, 5.89, 30.5], [4.58, 4.41, 29.16], [1.65, 4.41, 29.16], [0.18, 5.89, 41.27], [0.18, 2.94, 41.27], [1.65, 1.47, 39.92], [4.58, 1.47, 39.92], [0.18, 2.94, 38.58], [0.18, 5.89, 38.58], [4.58, 1.47, 37.23], [1.65, 1.47, 37.23], [0.18, 5.89, 35.88], [0.18, 2.94, 35.88], [1.65, 1.47, 34.54], [4.58, 1.47, 34.54], [0.18, 2.94, 33.19], [0.18, 5.89, 33.19], [4.58, 1.47, 31.85], [1.65, 1.47, 31.85], [0.18, 5.89, 30.5], [0.18, 2.94, 30.5], [1.65, 1.47, 29.16], [4.58, 1.47, 29.16]], "relaxed_positions_A": [[5.15, 3.72, 6.74], [2.21, 5.13, 6.73], [0.06, 5.83, 7.15], [2.99, 3.02, 7.14], [0.79, 2.2, 7.25], [3.72, 0.76, 7.25], [3.65, 3.69, 9.17], [0.72, 5.15, 9.17], [4.37, 0.01, 9.59], [1.43, 2.94, 9.59], [5.1, 2.2, 9.98], [2.17, 0.75, 9.98], [2.19, 3.7, 11.68], [5.13, 5.15, 11.68], [2.91, 0.0, 12.09], [5.84, 2.95, 12.09], [3.62, 2.2, 12.51], [0.69, 0.75, 12.51], [0.73, 3.7, 14.22], [3.66, 5.15, 14.22], [1.44, 0.0, 14.63], [4.38, 2.95, 14.63], [2.16, 2.2, 15.05], [5.1, 0.75, 15.05], [5.14, 3.7, 16.76], [2.2, 5.15, 16.76], [5.85, 0.0, 17.17], [2.92, 2.95, 17.17], [0.7, 2.2, 17.59], [3.63, 0.75, 17.59], [3.67, 3.7, 19.3], [0.74, 5.15, 19.3], [4.39, 0.0, 19.71], [1.45, 2.95, 19.71], [5.11, 2.2, 20.13], [2.17, 0.75, 20.13], [2.21, 3.7, 21.84], [5.15, 5.15, 21.84], [2.93, 0.0, 22.25], [5.86, 2.95, 22.25], [3.64, 2.2, 22.67], [0.71, 0.75, 22.67], [0.74, 3.69, 24.38], [3.68, 5.15, 24.38], [1.46, 5.89, 24.79], [4.39, 2.96, 24.79], [2.19, 2.2, 25.21], [5.12, 0.75, 25.21], [5.07, 3.75, 26.94], [2.14, 5.09, 26.94], [5.83, 0.03, 27.33], [2.89, 2.91, 27.33], [0.61, 2.26, 27.66], [3.54, 0.69, 27.66], [3.18, 2.94, 41.34], [3.18, 5.89, 41.34], [4.65, 4.42, 40.0], [1.72, 4.42, 40.0], [3.18, 5.89, 38.65], [3.18, 2.94, 38.65], [1.72, 4.42, 37.31], [4.65, 4.42, 37.31], [3.18, 2.94, 35.96], [3.18, 5.89, 35.96], [4.65, 4.42, 34.62], [1.72, 4.42, 34.62], [3.19, 5.9, 33.25], [3.18, 2.94, 33.25], [1.72, 4.42, 31.89], [4.65, 4.42, 31.89], [3.18, 2.98, 30.51], [3.21, 5.85, 30.55], [4.61, 4.41, 29.12], [1.67, 4.43, 29.12], [0.25, 5.89, 41.34], [0.25, 2.94, 41.34], [1.72, 1.47, 40.0], [4.65, 1.47, 40.0], [0.25, 2.94, 38.65], [0.25, 5.89, 38.65], [4.65, 1.47, 37.31], [1.72, 1.47, 37.31], [0.25, 5.89, 35.96], [0.25, 2.94, 35.96], [1.72, 1.47, 34.62], [4.65, 1.47, 34.62], [0.25, 2.94, 33.25], [0.25, 5.9, 33.25], [4.66, 1.48, 31.87], [1.72, 1.46, 31.87], [0.25, 5.86, 30.51], [0.27, 2.99, 30.55], [1.77, 1.39, 29.22], [4.71, 1.55, 29.22]], "largest_force_eV_per_A": 0.037}, "notes_on_the_results": {"warnings": ["The slab of OsP₂ carries a field, by which its levels are put 0.24 eV lower at the interface than in its middle. The values are less sure for that.", "Alone, the slab of OsP₂ has states deep in its gap, as a face that isn't fully reconstructed does. Its bare levels, the dipole and the work may therefore be far from a real surface's, and so may the line-up where the crystals hardly bond."]}, "run_times": ["structure search with the learned potential PET-MAD and D3 (94 atoms): 151 s on 16 vCPUs (AMD EPYC).", "r²SCAN+rVV10 potentials and edges of a bulk crystal in our DFT code (6 atoms): 11 s on 16 vCPUs (AMD EPYC).", "HSE06 band edges of a bulk crystal in our DFT code (6 atoms): 7 s on 16 vCPUs (AMD EPYC).", "r²SCAN+rVV10 relaxation of a slab in our DFT code, 5 runs (40 to 94 atoms): 69 to 2,632 s each on 16 vCPUs (AMD EPYC).", "r²SCAN+rVV10 single point of a slab in our DFT code, 2 runs (94 atoms): 244 to 1,472 s each on 60 vCPUs (Intel Xeon).", "r²SCAN+rVV10 single point of a slab in our DFT code, 3 runs (40 to 54 atoms): 50 to 152 s each on 16 vCPUs (AMD EPYC, Intel Xeon)."]}